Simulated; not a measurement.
{"material": "P-4m2 CdZnTe₂(100) [zincblende (110)] on I-42d CuInTe₂(110)", "family": "junctions of semiconductors and insulators", "design": {"substrate": "CuInTe2", "film": "CdZnTe2", "fit": 1}, "method": "One abrupt interface between two stoichiometric slabs in vacuum, at 0 K, with the film strained to the substrate. Indices are on the axes of each space group's standard setting. Each crystal was relaxed beforehand in r²SCAN+rVV10 in VASP. The learned potential PET-MAD ranked its faces and endings, and with D3 chose the arrangement, and but for magnetic metals and some other magnets set the film's thinning and inner displacements and each slab's far face, which DFT holds as they are. r²SCAN+rVV10 in our DFT code (PAW, 480 eV, dipole correction) relaxed up to 6 Å on each side of the interface, and the same atoms of each slab alone, for up to three pairs of endings. The values are those of the pair with the highest work of separation less the cost of its two cuts, which is the potential's less what the bare slabs gain in DFT. Band edges are those of the unstrained bulk crystals in HSE06, plus any spin–orbit shift from r²SCAN in VASP, lined up by the atoms' potentials in each slab's middle, and followed to the interface along any field there.", "check_against_measurements": {"summary": "The valence offsets were compared with published measurements on 103 pairs, whatever face was measured, and the conduction offsets on 40, many of them derived from measured gaps. They were 0.91 and 0.93 eV off (root mean square). Half of the valence offsets were within 0.38 eV, but 19 missed by over 1 eV, and the worst by 3.9 eV. Sorted afterwards, those with a face that is said to be made neutral by a partly filled plane, or with a warning of a field, did no better than predicting no change, and those with a gap of over 6 eV were about 1.2 eV off. The work and the dipole are unchecked. About a fifth of the library was added after this comparison: most of its magnets, ordered alloys and semimetals, every crystal of over 24 atoms, and those with Pr, Nd or a noble gas.", "properties": {"valence offset": {"bar": "missed, with a mean error in a change of 0.92 eV, against a bar of 0.35 and 1.76 for predicting no change", "least_change_taken_as_resolved": "0.95 eV"}, "conduction offset": {"bar": "missed, with a mean error in a change of 0.70 eV, against a bar of 0.35 and 1.42 for predicting no change", "least_change_taken_as_resolved": "0.95 eV"}}}, "known_limit": "Our DFT code often warns that a k-mesh, which is shifted off Γ, lacks the crystal's symmetry. For 107 bulk crystals with that warning, the HSE06 gaps were within 0.1 eV of VASP's. Its effect on the slabs is untested.", "warnings": ["Under this face, CdZnTe₂'s ordered cell has planes with unlike shares of Cd and Zn, where a random alloy's are alike. So its bare levels and the values belong to this ordering and ending, and needn't be the alloy's.", "CdZnTe₂ is a small ordered cell, which stands for a crystal whose mixed atoms are usually disordered. Its gap and band edges may differ from a random one's by a few tenths of an eV.", "Nothing tests how far the two crystals would react in time, or whether this interface could be grown. Other faces, endings or oxygen contents can give very different values."], "substrate": {"formula": "CuInTe2", "space_group": "I-42d", "lattice_lengths_A": [6.209, 6.209, 12.407], "face": "(110)", "cells_in_the_ending": 1, "outer_planes_before_relaxing": "CuInTe, Te at 0.3 Å, CuInTe at 2.3 Å, Te at 2.5 Å", "on_the_relaxed_bare_face": "each element's outermost atom lies at a depth of 0.0 Å for Te, 0.9 Å for Cu and 0.9 Å for In", "hse06_gap_eV": 0.83, "r2scan_rvv10_gap_without_spin_orbit_coupling_eV": 0.46, "spin_orbit_coupling_included": true, "bare_ionisation_energy_eV": 5.0, "bare_electron_affinity_eV": 4.17}, "film": {"formula": "CdZnTe2", "space_group": "P-4m2", "lattice_lengths_A": [4.431, 4.431, 6.381], "face": "(100)", "cells_in_the_ending": 1, "outer_planes_before_relaxing": "ZnTe, CdTe at 2.2 Å", "on_the_relaxed_bare_face": "each element's outermost atom lies at a depth of 0.0 Å for Te, 0.8 Å for Zn and 2.4 Å for Cd", "note": "The lattice lengths are the unstrained crystal's, and the bare levels the strained film's.", "hse06_gap_eV": 1.53, "r2scan_rvv10_gap_without_spin_orbit_coupling_eV": 1.36, "spin_orbit_coupling_included": true, "bare_ionisation_energy_eV": 5.4, "bare_electron_affinity_eV": 3.87}, "fit": "2 cells of CdZnTe₂(100) on 1 of CuInTe₂(110), with [01-1] along [1-11], in 54.5 Å² and 84 atoms; the film is strained by −0.9% and −2.8% in the plane and +1.9% along its normal", "values": {"valence_offset_eV": -0.39, "conduction_offset_eV": 0.31, "work_of_separation_J_per_m2": 0.85, "shortest_distance_across_A": 2.56, "interface_dipole_eV": 0.01, "alignment": "straddling (type I), with the lower conduction edge in CuInTe₂ and the higher valence edge in CuInTe₂"}, "standard_errors": {"valence_offset_eV": 0.03, "conduction_offset_eV": 0.03, "interface_dipole_eV": 0.03}, "definitions": {"valence_offset_eV": "The film's valence edge less the substrate's.", "conduction_offset_eV": "The film's conduction edge less the substrate's.", "work_of_separation_J_per_m2": "The energy to part the interface into two relaxed slabs, with the film still strained.", "shortest_distance_across_A": "The shortest distance between an atom of the substrate and one of the film.", "interface_dipole_eV": "How far joining raises the film's levels against the substrate's, from where a common vacuum level puts them.", "standard_errors": "Rough allowances for tied endings, a field in a slab, charge in r²SCAN's bands or a semimetal's gap on the k-mesh. They aren't statistical, and leave out the method's own error."}, "search": ["the learned potential PET-MAD, with D3's dispersion, relaxed 32 placings of 2 pairs of endings, and has a work of separation of 0.91 J/m² for this one", "CuInTe₂ ends, before relaxing and in one cell of its face, in CuInTe, Te at 0.3 Å, CuInTe at 2.3 Å, Te at 2.5 Å", "CdZnTe₂ ends, before relaxing and in one cell of its face, in ZnTe, CdTe at 2.2 Å", "CdZnTe₂'s indices are on its ordered cell's axes, and its (100) is the (110) face of its parent zincblende"], "other_endings": ["in the same DFT with CdZnTe₂ ending in CdTe, ZnTe at 2.2 Å, which ranks 0.00 J/m² behind: valence offset −0.33 eV, conduction offset +0.37 eV, dipole −0.05 eV and work of separation 0.85 J/m², with a bare ionisation energy of 5.29 eV for CdZnTe₂ and Te–Cu nearest across (its joined cell's furthest atom, of Te, moved 0.17 Å)", "another pair of endings ties with the first, in this ranking or in the potential's alone, so its values could have come first"], "bonding": "shortest distance across 2.56 Å (Te–Cu, the film's atom first); contacts within 1.17 times their covalent radii and 0.7 Å of both atoms' shortest: Te–Cu 1.8 per nm² at 2.56 Å, Zn–Te 3.7 per nm² at 2.63–2.68 Å, Te–In 1.8 per nm² at 2.81 Å", "structure": {"cell_A": [[7.6, 0.0, 0.0], [-2.527, 7.167, 0.0], [0.0, 0.0, 60.48]], "symbols": "Te Cu In Te Te Cu In Te Te Cu In Te Te Cu In Te Te Cu In Te Te Cu In Te Te Cu In Te Te Cu In Te Te Cu In Te Te Cu In Te Te Cu In Te Cd Te Zn Te Cd Te Zn Te Cd Te Zn Te Cd Te Zn Te Cd Te Zn Te Cd Te Zn Te Cd Te Zn Te Cd Te Zn Te Cd Te Zn Te Cd Te Zn Te", "substrate_atoms": 44, "positions_from_the_learned_potential_A": [[-0.02, 2.8, 7.96], [2.16, 3.86, 8.77], [7.07, 0.18, 8.79], [2.29, 6.18, 7.85], [3.76, 2.51, 10.18], [1.48, 7.07, 10.12], [-1.27, 3.65, 10.31], [-1.06, 6.42, 10.48], [2.63, 6.36, 12.33], [-2.52, 7.16, 12.47], [2.54, 3.55, 12.49], [-0.08, 2.56, 12.64], [-1.35, 6.15, 14.53], [6.34, 3.58, 14.68], [3.8, 0.0, 14.68], [3.89, 2.81, 14.83], [0.09, 2.81, 16.73], [2.54, 3.58, 16.88], [7.6, 0.0, 16.88], [2.45, 6.15, 17.03], [3.72, 2.56, 18.92], [3.8, 0.0, 19.07], [6.34, 3.58, 19.07], [-1.17, 6.39, 19.22], [2.63, 6.39, 21.12], [7.6, 0.0, 21.27], [2.54, 3.58, 21.27], [-0.08, 2.56, 21.42], [-1.35, 6.15, 23.31], [6.34, 3.58, 23.46], [3.8, 0.0, 23.46], [3.89, 2.81, 23.61], [0.09, 2.81, 25.5], [2.53, 3.6, 25.64], [5.06, 7.17, 25.64], [2.44, 6.16, 25.81], [3.71, 2.56, 27.67], [1.29, 7.16, 27.89], [6.31, 3.61, 27.82], [-1.17, 6.41, 27.97], [2.58, 6.44, 29.99], [5.04, 7.11, 30.01], [2.55, 3.67, 29.97], [-0.04, 2.53, 30.12], [2.16, 3.86, 51.9], [2.23, 6.5, 52.63], [1.32, 7.15, 50.27], [3.91, 2.62, 50.18], [2.54, 3.58, 47.95], [2.4, 6.37, 47.95], [3.8, 0.01, 45.7], [3.88, 2.64, 45.7], [2.54, 3.58, 43.44], [2.4, 6.37, 43.44], [3.8, 0.01, 41.18], [3.88, 2.64, 41.18], [2.54, 3.58, 38.92], [2.4, 6.37, 38.92], [3.79, 0.01, 36.68], [3.88, 2.64, 36.66], [2.52, 3.61, 34.43], [2.41, 6.38, 34.43], [1.25, 7.08, 32.17], [3.91, 2.6, 32.19], [7.22, 0.28, 51.9], [-0.3, 2.92, 52.63], [-1.22, 3.56, 50.27], [-1.16, 6.21, 50.18], [5.07, 7.17, 47.95], [-0.13, 2.78, 47.95], [-1.27, 3.59, 45.7], [-1.18, 6.22, 45.7], [5.07, 7.17, 43.44], [-0.13, 2.78, 43.44], [-1.27, 3.59, 41.18], [-1.18, 6.22, 41.18], [5.07, 7.17, 38.92], [-0.13, 2.78, 38.92], [-1.27, 3.6, 36.69], [-1.19, 6.23, 36.65], [-2.48, 7.13, 34.35], [-0.14, 2.77, 34.45], [-1.24, 3.66, 32.24], [-1.23, 6.25, 32.03]], "relaxed_positions_A": [[-0.02, 2.8, 7.96], [2.16, 3.86, 8.77], [7.07, 0.18, 8.79], [2.29, 6.18, 7.85], [3.76, 2.51, 10.18], [1.48, 7.07, 10.12], [-1.27, 3.65, 10.31], [-1.06, 6.42, 10.48], [2.63, 6.36, 12.33], [-2.52, 7.16, 12.47], [2.54, 3.55, 12.49], [-0.08, 2.56, 12.64], [-1.35, 6.15, 14.53], [6.34, 3.58, 14.68], [3.8, 0.0, 14.68], [3.89, 2.81, 14.83], [0.09, 2.81, 16.73], [2.54, 3.58, 16.88], [7.6, 0.0, 16.88], [2.45, 6.15, 17.03], [3.72, 2.56, 18.92], [3.8, 0.0, 19.07], [6.34, 3.58, 19.07], [-1.17, 6.39, 19.22], [2.63, 6.39, 21.12], [7.6, 0.0, 21.27], [2.54, 3.58, 21.27], [-0.08, 2.56, 21.42], [-1.35, 6.15, 23.31], [6.34, 3.58, 23.46], [3.8, 0.0, 23.46], [3.89, 2.81, 23.61], [0.09, 2.81, 25.5], [2.53, 3.6, 25.64], [5.06, 7.17, 25.64], [2.44, 6.16, 25.81], [3.71, 2.56, 27.67], [1.29, 7.16, 27.89], [6.31, 3.61, 27.82], [-1.17, 6.41, 27.97], [2.58, 6.44, 29.99], [5.04, 7.11, 30.01], [2.55, 3.67, 29.97], [-0.04, 2.53, 30.12], [2.16, 3.86, 51.9], [2.23, 6.5, 52.63], [1.32, 7.15, 50.27], [3.91, 2.62, 50.18], [2.54, 3.58, 47.95], [2.4, 6.37, 47.95], [3.8, 0.01, 45.7], [3.88, 2.64, 45.7], [2.54, 3.58, 43.44], [2.4, 6.37, 43.44], [3.8, 0.01, 41.18], [3.88, 2.64, 41.18], [2.54, 3.58, 38.92], [2.4, 6.37, 38.92], [3.79, 0.01, 36.68], [3.88, 2.64, 36.66], [2.52, 3.61, 34.43], [2.41, 6.38, 34.43], [1.25, 7.08, 32.17], [3.91, 2.6, 32.19], [7.22, 0.28, 51.9], [-0.3, 2.92, 52.63], [-1.22, 3.56, 50.27], [-1.16, 6.21, 50.18], [5.07, 7.17, 47.95], [-0.13, 2.78, 47.95], [-1.27, 3.59, 45.7], [-1.18, 6.22, 45.7], [5.07, 7.17, 43.44], [-0.13, 2.78, 43.44], [-1.27, 3.59, 41.18], [-1.18, 6.22, 41.18], [5.07, 7.17, 38.92], [-0.13, 2.78, 38.92], [-1.27, 3.6, 36.69], [-1.19, 6.23, 36.65], [-2.48, 7.13, 34.35], [-0.14, 2.77, 34.45], [-1.24, 3.66, 32.24], [-1.23, 6.25, 32.03]], "largest_force_eV_per_A": 0.076}, "run_times": ["structure search with the learned potential PET-MAD and D3 (84 atoms): 106 s on 16 vCPUs (AMD EPYC).", "r²SCAN+rVV10 potentials and edges of a bulk crystal in our DFT code, 2 runs (4 to 8 atoms): 5 to 7 s each on 16 vCPUs (AMD EPYC).", "HSE06 band edges of a bulk crystal in our DFT code, 2 runs (4 to 8 atoms): 8 to 14 s each on 16 vCPUs (AMD EPYC).", "r²SCAN+rVV10 relaxation of a slab in our DFT code, 5 runs (40 to 84 atoms): 23 to 75 s each on 16 vCPUs (AMD EPYC).", "r²SCAN+rVV10 single point of a slab in our DFT code, 5 runs (40 to 84 atoms): 54 to 221 s each on 16 vCPUs (Intel Xeon)."]}